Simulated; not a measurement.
{"series": "Adsorption of WF6 on bare oxides, beyond DFT", "what_changes": "the oxide", "about": "These values are gathered from the members' own records, and the series may have further members that aren't given here. A pair of members is compared in the methods that have both. The methods disagree on it if two put it in opposite orders, each by more than any stated margin, and it's otherwise too close to tell if one is within that margin. Signs are counted likewise. A percentage is null where the mean size is within the margin. Agreement between methods doesn't show that they're right.", "quantities": [{"quantity": "adsorption energy, in eV", "methods_and_checks": ["Plane-wave PAW DFT, with one adsorbate in a periodic slab's cell. A learned potential proposed the poses, r²SCAN+rVV10 relaxed the best, and the other functionals took its lowest structure, which they relaxed again on metals and left as it was elsewhere, so another form may be lower in them. Each value is for the lowest structure found in which the adsorbate stays whole, counted from the clean slab and the free adsorbate, and is negative for binding. A member that reacted in every start, or in effect in its lowest structure, is missing. Reactions weren't searched for and no barrier was calculated, so a member with no remark on a lower product may be only metastable too. Members can also differ in their cell, as each one's coverage shows, and unlike surfaces in their slab's thickness and in how fully they're ended. The methods beyond DFT are single points on r²SCAN+rVV10's structures. The RPA takes the whole slab and PBEsol's orbitals, and rSE adds renormalised single excitations. A CCSD(T)-corrected value is RPA+rSE's on the slab, or failing that r²SCAN+rVV10's, plus CCSD(T)'s difference from it on a capped cluster."], "members": [{"member": "bare α-Al₂O₃(0001)", "note": "0.7 per nm²; W bonded to the surface's O at 1.86 Å, with 1 W–F bond much stretched, with 1 Al–O bond of the slab opened; the search also met a lower product of a reaction, at -3.83 eV in r²SCAN+rVV10; in r²SCAN+rVV10 its class is unchecked against measurements; its own record has a doubt; in RPA+rSE its class is unchecked against measurements", "RPA+rSE": -1.89, "RPA": -1.93, "r²SCAN+rVV10": -2.2, "rev-vdW-DF2": -1.85, "RPBE-D3": -1.67, "HSE06-D3": -2.06, "ωB97M-V": -2.13}, {"member": "bare monoclinic ZrO₂(-111)", "note": "0.8 per nm²; W bonded to the surface's O at 1.86 Å; the search also met a lower product of a reaction, at -2.79 eV in r²SCAN+rVV10; in r²SCAN+rVV10 its class is unchecked against measurements; in RPA+rSE its class is unchecked against measurements", "RPA+rSE": -2.25, "RPA": -2.42, "r²SCAN+rVV10": -2.63, "rev-vdW-DF2": -2.03, "RPBE-D3": -1.51, "HSE06-D3": -2.67, "ωB97M-V": -2.69}, {"member": "bare monoclinic HfO₂(-111)", "note": "0.8 per nm²; W bonded to the surface's O at 1.83 Å; the search also met a lower product of a reaction, at -3.06 eV in r²SCAN+rVV10; in r²SCAN+rVV10 its class is unchecked against measurements; in RPA+rSE its class is unchecked against measurements", "RPA+rSE": -2.4, "RPA": -2.49, "r²SCAN+rVV10": -2.7, "rev-vdW-DF2": -2.11, "RPBE-D3": -1.71, "HSE06-D3": -2.67, "ωB97M-V": -2.78}], "agreement": {"margin": 0.05, "all methods": {"on_each_member's_sign": {"agree": 3, "disagree": 0}, "on_each_pair's_order": {"agree": 0, "disagree": 1, "too_close_to_tell": 2}}, "RPA against RPA+rSE": {"on_each_member's_sign": {"agree": 3, "disagree": 0}, "on_each_pair's_order": {"agree": 3, "disagree": 0}, "mean_difference": -0.1, "mean_absolute_difference_as_percent_of_the_mean_size": 4.6, "mean_absolute_difference_in_changes_between_members_as_percent_of_their_mean_size": 25.5}, "r²SCAN+rVV10 against RPA+rSE": {"on_each_member's_sign": {"agree": 3, "disagree": 0}, "on_each_pair's_order": {"agree": 3, "disagree": 0}, "mean_difference": -0.33, "mean_absolute_difference_as_percent_of_the_mean_size": 15.1, "mean_absolute_difference_in_changes_between_members_as_percent_of_their_mean_size": 15.7}, "rev-vdW-DF2 against RPA+rSE": {"on_each_member's_sign": {"agree": 3, "disagree": 0}, "on_each_pair's_order": {"agree": 3, "disagree": 0}, "mean_difference": 0.183, "mean_absolute_difference_as_percent_of_the_mean_size": 8.4, "mean_absolute_difference_in_changes_between_members_as_percent_of_their_mean_size": 49.0}, "RPBE-D3 against RPA+rSE": {"on_each_member's_sign": {"agree": 3, "disagree": 0}, "on_each_pair's_order": {"agree": 1, "disagree": 1, "too_close_to_tell": 1}, "mean_difference": 0.55, "mean_absolute_difference_as_percent_of_the_mean_size": 25.2, "mean_absolute_difference_in_changes_between_members_as_percent_of_their_mean_size": 102.0}, "HSE06-D3 against RPA+rSE": {"on_each_member's_sign": {"agree": 3, "disagree": 0}, "on_each_pair's_order": {"agree": 2, "disagree": 0, "too_close_to_tell": 1}, "mean_difference": -0.287, "mean_absolute_difference_as_percent_of_the_mean_size": 13.1, "mean_absolute_difference_in_changes_between_members_as_percent_of_their_mean_size": 49.0}, "ωB97M-V against RPA+rSE": {"on_each_member's_sign": {"agree": 3, "disagree": 0}, "on_each_pair's_order": {"agree": 3, "disagree": 0}, "mean_difference": -0.353, "mean_absolute_difference_as_percent_of_the_mean_size": 16.2, "mean_absolute_difference_in_changes_between_members_as_percent_of_their_mean_size": 39.2}}}]}